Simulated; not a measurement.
{"formula": "EuGa2(SeO3)4", "space_group": "P2/m", "property": "Bader charges", "method": {"name": "r²SCAN, with Bader's analysis of the density", "program": "our DFT code", "known_error": "In our tests on over 100 crystals, our DFT code's and VASP's mean charges of an element differed by 0.01 e in the median, and by about 0.3 e at most, in perchlorates, where our DFT code's match a calculation with all the electrons."}, "notes": ["A Bader charge is not an oxidation state: in a salt it's usually smaller, and in an alloy it also counts how the atoms share the space.", "Our own script averages the atoms' charges, and gives any maximum of the density on a bond between two like atoms of a non-metal or metalloid to those atoms.", "The remaining notes are on the crystal's structure and ground state.", "r²SCAN can make the volume of a compound of divalent Eu 5% too small.", "r²SCAN puts europium's filled 4f states too high, so the real gap may be much wider than r²SCAN's.", "r²SCAN can choose the wrong magnetic order, or give one to a crystal that really has none."], "caution": "The crystal's structure or ground state is in some doubt; see the notes after the results.", "structure": {"cell": {"a": 7.021, "b": 5.319, "c": 7.098, "beta": 91.49}, "sites": [["Eu", "1a", 0, 0, 0], ["Ga", "1c", 0, 0, 0.5], ["Ga", "1e", 0.5, 0.5, 0], ["Se", "2m", 0.4139, 0, 0.7785], ["Se", "2n", 0.2081, 0.5, 0.3946], ["O", "2m", 0.2704, 0, 0.5844], ["O", "2n", 0.3983, 0.5, 0.2564], ["O", "4o", 0.0708, 0.2536, 0.3077], ["O", "4o", 0.3176, 0.2373, 0.9131]], "relaxed_in": "r²SCAN", "starting_structure": "a guess, made by putting other elements into another crystal's structure, and relaxing or resizing it with learned potentials"}, "values": {"mean_charges_e": {"Eu": 1.73, "Ga": 2.06, "Se": 2.09, "O": -1.18}, "mean_basin_volumes_Å3": {"Eu": 19.0, "Ga": 6.9, "Se": 14.6, "O": 14.4}}, "ground_state": {"method": "r²SCAN", "program": "our DFT code", "energy_above_hull_meV_per_atom": 15, "magnetic_order": "ferromagnetic", "kind_of_order_is_decided_in_this_method": false}, "notes_on_the_results": {"notes": ["The remaining notes are on the crystal's structure and ground state.", "The magnetic order is undecided, since the lowest states are too close to rank with confidence.", "The gap depends on the order: in r²SCAN and on the same k-points, another state, with opposed spins and no net moment, has a gap that is 0.06 eV wider."]}, "run_times": {"this_property": ["Our DFT code, r²SCAN single point with Bader charges (19 atoms, 160 k-points, spin-polarised): 62 s on 16 vCPUs (Intel Xeon)."]}}